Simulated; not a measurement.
{"formula": "BaY4Al5", "space_group": "P4/mmm", "property": "plasma frequency and Fermi velocity", "method": {"name": "r²SCAN", "program": "The DFT code and BoltzTraP2 26.3.1", "known_error": "In our tests on 28 metals, its plasma frequencies missed the measured ones by 13% in the median and were mostly too high, most of all in the magnets Fe and FeSn, at 1.7 and 2.6 times the measured."}, "notes": ["BoltzTraP2 interpolated the bands from 1368 irreducible k-points. The sums over the Fermi surface are at 300 K, without spin–orbit coupling. The plasma frequency is Drude's, unscreened. All electrons are taken to have one mean free path λ, which isn't calculated. Correlations that make electrons heavier are left out."], "structure": {"cell": {"a": 3.696, "c": 18.595}, "sites": [["Ba", "1a", 0, 0, 0], ["Y", "2g", 0, 0, 0.2173], ["Y", "2g", 0, 0, 0.4056], ["Al", "1d", 0.5, 0.5, 0.5], ["Al", "2h", 0.5, 0.5, 0.1306], ["Al", "2h", 0.5, 0.5, 0.3111]], "relaxed_in": "r²SCAN", "starting_structure": "a guess, made by putting other elements into a known structure and scaling its cell"}, "values": {"plasma_frequency_eV": 3.3, "rms_fermi_velocity_1e5_m_per_s": 4.88, "resistivity_times_mean_free_path_1e-16_ohm_m2": 24.2, "lowest_plasma_frequency_eV": 1.94, "highest_plasma_frequency_eV": 3.8, "resistivity_times_mean_free_path_along_best_axis_1e-16_ohm_m2": 17.8, "resistivity_times_mean_free_path_along_worst_axis_1e-16_ohm_m2": 86.5}, "ground_state": {"method": "r²SCAN", "program": "dft", "energy_above_hull_meV_per_atom": 105, "magnetic_order": "none"}, "notes_on_the_results": {"notes": ["The plasma frequency is 3.80 eV in the ab plane and 1.94 along c, with a root mean square of 3.30. On their own k-mesh, these sums have 0.45 states per eV and atom at the Fermi level.", "The resistivity times λ is 17.8 × 10⁻¹⁶ Ω m² in the ab plane and 86.5 along c, with a harmonic mean of 24.2."]}, "run_times": {"this_property": ["r²SCAN single point with band energies (10 atoms, 256 k-points, bands at 45 k-points): 16 s on 4 vCPUs (AMD EPYC).", "r²SCAN single point with band energies, 8 runs (10 atoms, 256 k-points): from 7 s (bands at 102 k-points) to 25 s (bands at 1,368 k-points) on 16 vCPUs (AMD EPYC), summing to 1.7 min.", "BoltzTraP2, band interpolation and Boltzmann transport, 5 runs (10 atoms, 9 bands): from 4 s (45 irreducible k-points) to 23 s (1,368 irreducible k-points) on 4 vCPUs (AMD EPYC), summing to 48 s.", "Together these used 31 vCPU-minutes."]}}